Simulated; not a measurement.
{"series": "Paramagnetic pairs with C on a site of O in monoclinic ZrO₂, at the charge 0", "what_changes": "its partner (a small v is a vacancy)", "about": "These values are gathered from the members' own records, and the series may have further members that aren't given here. A pair of members is compared in the methods that have both. The methods disagree on it if two put it in opposite orders, each by more than any stated margin, and it's otherwise too close to tell if one is within that margin. Signs are counted likewise. A percentage is null where the mean size is within the margin. Agreement between methods doesn't show that they're right.", "quantities": [{"quantity": "the principal hyperfine coupling of ¹⁷O, for the shell and along the axis where it's largest in HSE06, in MHz", "methods_and_checks": ["These are calculated by DFT in VASP, in HSE06, a dielectric-dependent PBE0, r²SCAN and PBEsol, all at HSE06's static structure, with no spin–orbit coupling. Even in the hybrids, a small isotropic part can be off by tens of per cent or more for that reason, as each record's tests on radicals show. Each cell has one k-point. For the same spin density a coupling goes as 1/S. Against measured couplings, HSE06's median error in size was 7% for nuclei other than transition-metal guests' own, which passed our check, and 39% for those, which missed it: d³ and d⁵ ions were too small, and the d⁷ and d⁸ ions of Co, Ni and Cu too large."], "members": [{"member": "Al_Zr, S = 1/2", "note": "on site 2 of O's 2 kinds (3 Zr at a mean 2.09 Å in the crystal); a small coupling of Zr is rough; never the lowest charge", "HSE06": -35.4, "DD-PBE0": -34.6, "r²SCAN": -44.5, "PBEsol": -29.0}, {"member": "Cl_O, S = 1/2", "note": "on site 1 of O's 2 kinds (4 Zr at a mean 2.21 Å in the crystal) and site 2 of O's 2 kinds (3 Zr at a mean 2.09 Å in the crystal); a small coupling of Zr is rough; never the lowest charge", "HSE06": -10.1, "DD-PBE0": -10.2, "r²SCAN": -11.4, "PBEsol": -10.6}, {"member": "F_O, S = 1/2", "note": "on site 1 of O's 2 kinds (4 Zr at a mean 2.21 Å in the crystal) and site 2 of O's 2 kinds (3 Zr at a mean 2.09 Å in the crystal); a small coupling of Zr is rough; never the lowest charge", "HSE06": -41.1, "DD-PBE0": -40.8, "r²SCAN": -45.3, "PBEsol": -39.3}, {"member": "Ga_Zr, S = 1/2", "note": "on site 2 of O's 2 kinds (3 Zr at a mean 2.09 Å in the crystal); a small coupling of Zr is rough; never the lowest charge", "HSE06": -39.8, "DD-PBE0": -38.9, "r²SCAN": -48.8, "PBEsol": -32.8}, {"member": "H_i, S = 1/2", "note": "on site 2 of O's 2 kinds (3 Zr at a mean 2.09 Å in the crystal); a small coupling of Zr is rough; never the lowest charge", "HSE06": -20.4, "DD-PBE0": -20.2, "r²SCAN": -23.2, "PBEsol": -19.3}, {"member": "La_Zr, S = 1/2", "note": "on site 1 of O's 2 kinds (4 Zr at a mean 2.21 Å in the crystal); a small coupling of Zr is rough", "HSE06": -90.5, "DD-PBE0": -88.0, "r²SCAN": -98.7, "PBEsol": -74.7}, {"member": "Mg_Zr, S = 1", "note": "on site 2 of O's 2 kinds (3 Zr at a mean 2.09 Å in the crystal); a small coupling of Zr is rough", "HSE06": -30.9, "DD-PBE0": -29.4, "r²SCAN": -40.8, "PBEsol": -21.0}, {"member": "N_O, S = 1/2", "note": "on site 1 of O's 2 kinds (4 Zr at a mean 2.21 Å in the crystal) and site 2 of O's 2 kinds (3 Zr at a mean 2.09 Å in the crystal); a small coupling of Zr is rough; never the lowest charge", "HSE06": -13.8, "DD-PBE0": -13.8, "r²SCAN": -14.7, "PBEsol": -13.5}, {"member": "Nb_Zr, S = 1/2", "note": "on site 1 of O's 2 kinds (4 Zr at a mean 2.21 Å in the crystal); a small coupling of Zr is rough; never the lowest charge", "HSE06": -45.7, "DD-PBE0": -44.9, "r²SCAN": -48.1, "PBEsol": -40.8}, {"member": "Sc_Zr, S = 1/2", "note": "on site 2 of O's 2 kinds (3 Zr at a mean 2.09 Å in the crystal); a small coupling of Zr is rough; never the lowest charge", "HSE06": -37.8, "DD-PBE0": -37.4, "r²SCAN": -47.0, "PBEsol": -34.5}, {"member": "Ta_Zr, S = 1/2", "note": "on site 1 of O's 2 kinds (4 Zr at a mean 2.21 Å in the crystal); a small coupling of Zr is rough; never the lowest charge", "HSE06": -41.5, "DD-PBE0": -40.8, "r²SCAN": -43.8, "PBEsol": -37.2}, {"member": "Y_Zr, S = 1/2", "note": "on site 2 of O's 2 kinds (3 Zr at a mean 2.09 Å in the crystal); a small coupling of Zr is rough", "HSE06": -33.7, "DD-PBE0": -33.2, "r²SCAN": -43.4, "PBEsol": -28.9}], "agreement": {"margin": 1.0, "all methods": {"on_each_member's_sign": {"agree": 12, "disagree": 0}, "on_each_pair's_order": {"agree": 55, "disagree": 5, "too_close_to_tell": 6}}, "DD-PBE0 against HSE06": {"on_each_member's_sign": {"agree": 12, "disagree": 0}, "on_each_pair's_order": {"agree": 65, "disagree": 0, "too_close_to_tell": 1}, "mean_difference": 0.708, "mean_absolute_difference_as_percent_of_the_mean_size": 2.0, "mean_absolute_difference_in_changes_between_members_as_percent_of_their_mean_size": 3.7}, "r²SCAN against HSE06": {"on_each_member's_sign": {"agree": 12, "disagree": 0}, "on_each_pair's_order": {"agree": 57, "disagree": 4, "too_close_to_tell": 5}, "mean_difference": -5.75, "mean_absolute_difference_as_percent_of_the_mean_size": 15.7, "mean_absolute_difference_in_changes_between_members_as_percent_of_their_mean_size": 20.1}, "PBEsol against HSE06": {"on_each_member's_sign": {"agree": 12, "disagree": 0}, "on_each_pair's_order": {"agree": 63, "disagree": 1, "too_close_to_tell": 2}, "mean_difference": 4.92, "mean_absolute_difference_as_percent_of_the_mean_size": 13.6, "mean_absolute_difference_in_changes_between_members_as_percent_of_their_mean_size": 24.1}}}, {"quantity": "the principal hyperfine coupling of ⁹¹Zr, for the shell and along the axis where it's largest in HSE06, in MHz", "methods_and_checks": ["These are calculated by DFT in VASP, in HSE06, a dielectric-dependent PBE0, r²SCAN and PBEsol, all at HSE06's static structure, with no spin–orbit coupling. Even in the hybrids, a small isotropic part can be off by tens of per cent or more for that reason, as each record's tests on radicals show. Each cell has one k-point. For the same spin density a coupling goes as 1/S. Against measured couplings, HSE06's median error in size was 7% for nuclei other than transition-metal guests' own, which passed our check, and 39% for those, which missed it: d³ and d⁵ ions were too small, and the d⁷ and d⁸ ions of Co, Ni and Cu too large."], "members": [{"member": "Al_Zr, S = 1/2", "note": "on site 2 of O's 2 kinds (3 Zr at a mean 2.09 Å in the crystal); a small coupling of Zr is rough; never the lowest charge", "HSE06": 14.8, "DD-PBE0": 15.5, "r²SCAN": 16.0, "PBEsol": 14.5}, {"member": "Cl_O, S = 1/2", "note": "on site 1 of O's 2 kinds (4 Zr at a mean 2.21 Å in the crystal) and site 2 of O's 2 kinds (3 Zr at a mean 2.09 Å in the crystal); a small coupling of Zr is rough; never the lowest charge", "HSE06": -146.0, "DD-PBE0": -144.0, "r²SCAN": -141.0, "PBEsol": -135.0}, {"member": "F_O, S = 1/2", "note": "on site 1 of O's 2 kinds (4 Zr at a mean 2.21 Å in the crystal) and site 2 of O's 2 kinds (3 Zr at a mean 2.09 Å in the crystal); a small coupling of Zr is rough; never the lowest charge", "HSE06": -82.0, "DD-PBE0": -79.9, "r²SCAN": -73.3, "PBEsol": -59.2}, {"member": "Ga_Zr, S = 1/2", "note": "on site 2 of O's 2 kinds (3 Zr at a mean 2.09 Å in the crystal); a small coupling of Zr is rough; never the lowest charge", "HSE06": 14.8, "DD-PBE0": 15.3, "r²SCAN": 15.9, "PBEsol": 14.4}, {"member": "H_i, S = 1/2", "note": "on site 2 of O's 2 kinds (3 Zr at a mean 2.09 Å in the crystal); a small coupling of Zr is rough; never the lowest charge", "HSE06": -53.5, "DD-PBE0": -52.1, "r²SCAN": -47.5, "PBEsol": -47.1}, {"member": "La_Zr, S = 1/2", "note": "on site 1 of O's 2 kinds (4 Zr at a mean 2.21 Å in the crystal); a small coupling of Zr is rough", "HSE06": -73.7, "DD-PBE0": -71.9, "r²SCAN": -69.7, "PBEsol": -65.6}, {"member": "Mg_Zr, S = 1", "note": "on site 2 of O's 2 kinds (3 Zr at a mean 2.09 Å in the crystal); a small coupling of Zr is rough", "HSE06": -43.3, "DD-PBE0": -42.8, "r²SCAN": -37.8, "PBEsol": -42.1}, {"member": "N_O, S = 1/2", "note": "on site 1 of O's 2 kinds (4 Zr at a mean 2.21 Å in the crystal) and site 2 of O's 2 kinds (3 Zr at a mean 2.09 Å in the crystal); a small coupling of Zr is rough; never the lowest charge", "HSE06": -83.0, "DD-PBE0": -80.8, "r²SCAN": -77.3, "PBEsol": -73.7}, {"member": "Nb_Zr, S = 1/2", "note": "on site 1 of O's 2 kinds (4 Zr at a mean 2.21 Å in the crystal); a small coupling of Zr is rough; never the lowest charge", "HSE06": -77.4, "DD-PBE0": -75.0, "r²SCAN": -74.3, "PBEsol": -62.8}, {"member": "Sc_Zr, S = 1/2", "note": "on site 2 of O's 2 kinds (3 Zr at a mean 2.09 Å in the crystal); a small coupling of Zr is rough; never the lowest charge", "HSE06": -27.6, "DD-PBE0": -29.7, "r²SCAN": -27.6, "PBEsol": -43.4}, {"member": "Ta_Zr, S = 1/2", "note": "on site 1 of O's 2 kinds (4 Zr at a mean 2.21 Å in the crystal); a small coupling of Zr is rough; never the lowest charge", "HSE06": -89.7, "DD-PBE0": -87.5, "r²SCAN": -85.2, "PBEsol": -73.3}, {"member": "Y_Zr, S = 1/2", "note": "on site 2 of O's 2 kinds (3 Zr at a mean 2.09 Å in the crystal); a small coupling of Zr is rough", "HSE06": -20.2, "DD-PBE0": -20.6, "r²SCAN": -18.5, "PBEsol": -22.9}], "agreement": {"margin": 1.0, "all methods": {"on_each_member's_sign": {"agree": 12, "disagree": 0}, "on_each_pair's_order": {"agree": 59, "disagree": 4, "too_close_to_tell": 3}}, "DD-PBE0 against HSE06": {"on_each_member's_sign": {"agree": 12, "disagree": 0}, "on_each_pair's_order": {"agree": 64, "disagree": 0, "too_close_to_tell": 2}, "mean_difference": 1.11, "mean_absolute_difference_as_percent_of_the_mean_size": 2.5, "mean_absolute_difference_in_changes_between_members_as_percent_of_their_mean_size": 2.7}, "r²SCAN against HSE06": {"on_each_member's_sign": {"agree": 12, "disagree": 0}, "on_each_pair's_order": {"agree": 63, "disagree": 0, "too_close_to_tell": 3}, "mean_difference": 3.88, "mean_absolute_difference_as_percent_of_the_mean_size": 6.4, "mean_absolute_difference_in_changes_between_members_as_percent_of_their_mean_size": 5.5}, "PBEsol against HSE06": {"on_each_member's_sign": {"agree": 12, "disagree": 0}, "on_each_pair's_order": {"agree": 59, "disagree": 4, "too_close_to_tell": 3}, "mean_difference": 5.88, "mean_absolute_difference_as_percent_of_the_mean_size": 15.0, "mean_absolute_difference_in_changes_between_members_as_percent_of_their_mean_size": 22.1}}}]}